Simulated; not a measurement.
{"material": "Fm-3m LaAs(100) on Pm-3m Ca₃BiN(100)", "family": "junctions of semiconductors and insulators", "design": {"substrate": "Ca3BiN", "film": "LaAs", "fit": 1}, "method": "Our DFT code. r²SCAN+rVV10 with PAW at 480 eV and a dipole correction, on two stoichiometric slabs that meet at one interface, in vacuum. A metal's slab is about 12 Å thick, and another's about 18 to 22 Å, or less in the densest crystals. The learned potential PET-MAD, with D3, thins the strained film, relaxes each slab's far face, and searches the placings of a few stored endings. It moves a magnetic metal, and some other magnets, only as a whole, and those thin as a usual metal does. For up to three pairs of endings, DFT then relaxes up to 6 Å on each side of the interface, with the rest of the film rigid, and the same atoms of each slab alone. The values are those of the pair with the highest work of separation less the cost of its two cuts, which is the potential's less what the bare slabs gain in DFT. Band edges are the unstrained bulk crystals' in HSE06, plus spin–orbit shifts from r²SCAN in VASP where an element is as heavy as Cu (in a magnet, only with Se, Br, Te or I). They are lined up by the atoms' potentials in each slab's middle, and followed to the interface along any field there. Where a metal's carriers enter r²SCAN's own bands, they are read just behind the relaxed atoms. The crystals were relaxed once beforehand in VASP's r²SCAN+rVV10, and PET-MAD ranked their faces.", "check_against_measurements": {"summary": "The valence offsets were compared with published measurements on 103 pairs, whatever face was measured, and the conduction offsets on 40, many of them derived from measured gaps. They were 0.91 and 0.93 eV off (root mean square). Half of the valence offsets were within 0.38 eV, but 19 missed by over 1 eV, and the worst by 3.9 eV. Sorted afterwards, those with a face that is said to be made neutral by a partly filled plane, or with a warning of a field, did no better than predicting no change, and those with a gap of over 6 eV were about 1.2 eV off. The work and the dipole are unchecked. About a fifth of the library was added after this comparison: most of its magnets, ordered alloys and semimetals, every crystal of over 24 atoms, and those with Pr, Nd or a noble gas.", "properties": {"valence offset": {"bar": "missed, with a mean error in a change of 0.92 eV, against a bar of 0.35 and 1.76 for predicting no change", "least_change_taken_as_resolved": "0.95 eV"}, "conduction offset": {"bar": "missed, with a mean error in a change of 0.70 eV, against a bar of 0.35 and 1.42 for predicting no change", "least_change_taken_as_resolved": "0.95 eV"}}}, "known_limit": "Our DFT code often warns that a k-mesh, which is shifted off Γ, lacks the crystal's symmetry. For 107 bulk crystals with that warning, the HSE06 gaps were within 0.1 eV of VASP's. Its effect on the slabs is untested.", "no_result": "LaAs has no gap in HSE06 with spin–orbit coupling.", "run_times": ["structure search with the learned potential PET-MAD and D3 (180 atoms): 246 s on 16 vCPUs (AMD EPYC).", "r²SCAN+rVV10 potentials and edges of a bulk crystal in our DFT code, 2 runs (2 to 5 atoms): 5 s each on 16 vCPUs (AMD EPYC).", "HSE06 band edges of a bulk crystal in our DFT code, 2 runs (2 to 5 atoms): 5 to 7 s each on 16 vCPUs (AMD EPYC)."]}